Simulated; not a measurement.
{"formula": "Sr7Ir4O15", "space_group": "P2_1", "property": "effective masses", "method": {"name": "r²SCAN without spin–orbit coupling or phonons, as the bare bands' conductivity masses, averaged over each edge's carriers at 300 K", "program": "The DFT code and BoltzTraP2 26.3.1"}, "notes": ["A carrier's mass is the harmonic mean over directions.", "The distance to the next band is the least at one k-point, among the states within 0.1 eV of the edge.", "Spin–orbit coupling on its heavy atoms can change the masses markedly.", "Coordinates of k are in the reciprocal axes of the conventional cell."], "caution": "Some of these results are doubtful; see the notes after them.", "structure": {"cell": {"a": 6.927, "b": 9.835, "c": 10.62, "beta": 91.98}, "sites": [["Sr", "2a", 0.0011, 0, 0.2476], ["Sr", "2a", 0.147, 0.649, 0.05], ["Sr", "2a", 0.1469, 0.8576, 0.5569], ["Sr", "2a", 0.3329, 0.9951, 0.9373], ["Sr", "2a", 0.3403, 0.5148, 0.4443], ["Sr", "2a", 0.4908, 0.816, 0.2811], ["Sr", "2a", 0.4935, 0.695, 0.7826], ["Ir", "2a", 0.0867, 0.3374, 0.1697], ["Ir", "2a", 0.089, 0.1662, 0.674], ["Ir", "2a", 0.2664, 0.181, 0.477], ["Ir", "2a", 0.2749, 0.3311, 0.9777], ["O", "2a", 0.0118, 0.8927, 0.0116], ["O", "2a", 0.0145, 0.6059, 0.5043], ["O", "2a", 0.0447, 0.0039, 0.7771], ["O", "2a", 0.1513, 0.7441, 0.7849], ["O", "2a", 0.1567, 0.7482, 0.2802], ["O", "2a", 0.1758, 0.343, 0.5911], ["O", "2a", 0.1984, 0.3113, 0.3404], ["O", "2a", 0.1923, 0.1627, 0.0909], ["O", "2a", 0.2321, 0.2114, 0.8336], ["O", "2a", 0.3462, 0.0286, 0.3678], ["O", "2a", 0.3417, 0.4402, 0.1381], ["O", "2a", 0.3465, 0.072, 0.6335], ["O", "2a", 0.347, 0.4849, 0.8697], ["O", "2a", 0.4539, 0.7649, 0.029], ["O", "2a", 0.4657, 0.7546, 0.5337]], "relaxed_in": "r²SCAN", "starting_structure": "a guess, made by putting other elements into another crystal's structure, and relaxing or resizing it with learned potentials"}, "values": {"electron_mass_mₑ": 1.7, "electron_masses_by_direction_mₑ": {"along c": 0.93, "along b": 1.8, "normal to the bc plane": 9.6}, "electron_density_of_states_mass_mₑ": 2.1, "effective_density_of_conduction_states_at_300_K_per_cm3": 7.8e+19, "conduction_bottom_at": "zone-boundary point k = (0.5, 0, 0)", "distance_to_the_next_conduction_band_eV": 0.19, "hole_mass_mₑ": 8.6, "hole_masses_by_direction_mₑ": {"along b": 6.1, "at 2° from the normal to the bc plane": 6.3, "at 2° from c": 36}, "hole_density_of_states_mass_mₑ": 10, "effective_density_of_valence_states_at_300_K_per_cm3": 8.3e+20, "valence_top_at": "near k = (0.5, 0.42, 0)", "distance_to_the_next_valence_band_eV": 0.0}, "ground_state": {"method": "r²SCAN", "program": "dft", "energy_above_hull_meV_per_atom": 0, "magnetic_order": "none"}, "notes_on_the_results": {"notes": ["The gap of these bands, 0.36 eV, is well under HSE06's with spin–orbit coupling, 1.31, so their edges may be other states than the real ones, or have other shapes.", "The remaining notes are on the crystal's structure and ground state.", "The ground state's band edges weren't searched for again with spin–orbit coupling, so its gap with that may be too wide.", "In r²SCAN, a gap as narrow as this crystal's is often half the real one, or less."], "on_the_method": {"known_error": "We have no test on bands as narrow as its holes', whose masses depend strongly on the functional, and whose real carriers often hop as small polarons."}}, "run_times": {"this_property": ["r²SCAN single point with band energies, 6 runs (52 atoms, 36 k-points): from 32 s (bands at 1 k-point) to 5.3 min (bands at 320 k-points) on 16 vCPUs (AMD EPYC), summing to 20 min.", "BoltzTraP2, band interpolation and Boltzmann transport (52 atoms, 14 bands, 438 irreducible k-points): 6 s on 4 vCPUs (AMD EPYC).", "Together these used 5.3 vCPU-hours."]}}